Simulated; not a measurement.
{"formula": "GeAsS", "space_group": "Pnna", "property": "effective masses", "method": {"name": "r²SCAN+rVV10 without spin–orbit coupling or phonons, as the bare bands' conductivity masses, averaged over each edge's carriers at 300 K", "program": "The DFT code and BoltzTraP2 26.3.1", "known_error": "In our tests against HSE06 with spin–orbit coupling, r²SCAN's mean masses were 8% off for the electrons of 12 semiconductors and 13% off for the holes of nine, which were mostly too light."}, "notes": ["The layers lie in the ab plane.", "A carrier's mass is the harmonic mean over directions.", "The distance to the next band is the least at one k-point, among the states within 0.1 eV of the edge.", "Coordinates of k are in the reciprocal axes of the conventional cell.", "The remaining notes are on the crystal's structure and ground state.", "The gap in r²SCAN+rVV10 is typically 20 to 30% too narrow, by our tests."], "values": {"electron_mass_mₑ": 0.52, "electron_masses_by_direction_mₑ": {"along b": 0.48, "along c": 0.51, "along a": 0.6}, "electron_mass_within_layers_mₑ": 0.53, "electron_density_of_states_mass_mₑ": 1.3, "effective_density_of_conduction_states_at_300_K_per_cm3": 3.8e+19, "conduction_bottom_at": "near k = (0.26, 0.35, 0.5)", "distance_to_the_next_conduction_band_eV": 0.0, "hole_mass_mₑ": 1.2, "hole_masses_by_direction_mₑ": {"along b": 1.0, "along c": 1.2, "along a": 1.6}, "hole_mass_within_layers_mₑ": 1.3, "hole_density_of_states_mass_mₑ": 1.8, "effective_density_of_valence_states_at_300_K_per_cm3": 6.1e+19, "valence_top_at": "near k = (0.36, 0, 0)", "distance_to_the_next_valence_band_eV": 0.0}, "structure": {"cell": {"a": 4.981, "b": 10.004, "c": 11.635}, "sites": [["Ge", "4c", 0.25, 0, 0.2373], ["Ge", "4d", 0.6909, 0.25, 0.25], ["As", "8e", 0.0814, 0.5897, 0.8751], ["S", "8e", 0.0743, 0.651, 0.3811]], "relaxed_in": "r²SCAN+rVV10", "starting_structure": "a guess, made by putting other elements into another crystal's structure, and relaxing or resizing it with learned potentials"}, "ground_state": {"method": "r²SCAN+rVV10", "program": "dft", "energy_above_hull_meV_per_atom": 0, "magnetic_order": "none"}, "run_times": {"this_property": ["r²SCAN+rVV10 single point with band energies, 6 runs (24 atoms, 16 k-points): from 8 s (bands at 24 k-points) to 52 s (bands at 320 k-points) on 16 vCPUs (AMD EPYC), summing to 3.8 min.", "r²SCAN+rVV10 single point with band energies (24 atoms, 16 k-points, bands at 2 k-points): 22 s on 4 vCPUs (AMD EPYC).", "BoltzTraP2, band interpolation and Boltzmann transport (24 atoms, 7 bands, 642 irreducible k-points): 9 s on 4 vCPUs (AMD EPYC).", "Together these used 62 vCPU-minutes."]}}